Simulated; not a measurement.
{"series": "Adsorption of compounds of W on Ru(0001), with a full layer of H in fcc hollows", "what_changes": "the ligands", "about": "These values are gathered from the members' own records, and the series may have further members that aren't given here. A pair of members is compared in the methods that have both. The methods disagree on it if two put it in opposite orders, each by more than any stated margin, and it's otherwise too close to tell if one is within that margin. Signs are counted likewise. A percentage is null where the mean size is within the margin. Agreement between methods doesn't show that they're right.", "quantities": [{"quantity": "adsorption energy, in eV", "methods_and_checks": ["Plane-wave PAW DFT, with one adsorbate in a periodic slab's cell. A learned potential proposed the poses, r²SCAN+rVV10 relaxed the best, and the other functionals took its lowest structure, which they relaxed again on metals and left as it was elsewhere, so another form may be lower in them. Each value is for the lowest structure found in which the adsorbate stays whole, counted from the clean slab and the free adsorbate, and is negative for binding. A member that reacted in every start, or in effect in its lowest structure, is missing. Reactions weren't searched for and no barrier was calculated, so a member with no remark on a lower product may be only metastable too. Members can also differ in their cell, as each one's coverage shows, and unlike surfaces in their slab's thickness and in how fully they're ended."], "members": [{"member": "WOCl4", "note": "1.0 per nm²; no bond to the surface; its class is unchecked against measurements", "r²SCAN+rVV10": -0.72, "rev-vdW-DF2": -0.6, "vdW-DF2": -0.6}, {"member": "WCl5", "note": "1.0 per nm²; no bond to the surface; its class is unchecked against measurements", "r²SCAN+rVV10": -0.61, "rev-vdW-DF2": -0.54, "vdW-DF2": -0.52}, {"member": "WF6", "note": "1.0 per nm²; no bond to the surface; its class is unchecked against measurements", "r²SCAN+rVV10": -0.37, "rev-vdW-DF2": -0.27, "vdW-DF2": -0.35}, {"member": "WCl6", "note": "1.0 per nm²; no bond to the surface; its class is unchecked against measurements", "r²SCAN+rVV10": -0.79, "rev-vdW-DF2": -0.66, "vdW-DF2": -0.65}, {"member": "W(CO)6", "note": "1.0 per nm²; no bond to the surface; its class is unchecked against measurements", "r²SCAN+rVV10": -0.48, "rev-vdW-DF2": -0.35, "vdW-DF2": -0.39}, {"member": "W(NtBu)2(NMe2)2", "note": "0.6 per nm²; no bond to the surface; its class is unchecked against measurements", "r²SCAN+rVV10": -1.01, "rev-vdW-DF2": -0.84, "vdW-DF2": -0.84}], "agreement": {"margin": 0.05, "all methods": {"on_each_member's_sign": {"agree": 6, "disagree": 0}, "on_each_pair's_order": {"agree": 13, "disagree": 0, "too_close_to_tell": 2}}, "rev-vdW-DF2 against r²SCAN+rVV10": {"on_each_member's_sign": {"agree": 6, "disagree": 0}, "on_each_pair's_order": {"agree": 15, "disagree": 0}, "mean_difference": 0.12, "mean_absolute_difference_as_percent_of_the_mean_size": 18.1, "mean_absolute_difference_in_changes_between_members_as_percent_of_their_mean_size": 14.2}, "vdW-DF2 against r²SCAN+rVV10": {"on_each_member's_sign": {"agree": 6, "disagree": 0}, "on_each_pair's_order": {"agree": 13, "disagree": 0, "too_close_to_tell": 2}, "mean_difference": 0.105, "mean_absolute_difference_as_percent_of_the_mean_size": 15.8, "mean_absolute_difference_in_changes_between_members_as_percent_of_their_mean_size": 21.9}}}]}